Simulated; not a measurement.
{"formula": "FrBi(SeO4)2", "space_group": "R-3", "property": "band gap", "method": {"name": "HSE06, without phonons or spin–orbit coupling, but for the values that name the coupling", "program": "dft", "known_error": "In our tests on 56 compounds of Tl, Pb or Bi, HSE06 without spin–orbit coupling missed the measured gap by 0.5 eV on average, and was usually too wide."}, "notes": ["HSE06's band edges were sought on its k-mesh, at points where the ground state's bands lie at or near their edges, and where its own levels pointed to a narrower gap. So a place that symmetry doesn't fix is usually taken from those bands, and is only rough.", "The change that spin–orbit coupling makes to the gap is from HSE06 made self-consistent with it.", "In our tests on 16 gaps under 4 eV, HSE06 with the coupling was 0.2 eV narrower than measured on average, and it can be 1 eV narrower in an ionic crystal.", "Coordinates of k are in the reciprocal axes of the conventional cell.", "The remaining notes are on the crystal's structure and ground state.", "Nearly all the compounds of Fr from which the hull is built are copies of like elements' compounds, so a missing competing phase is likelier than usual."], "values": {"band_gap_eV": 4.78, "gap_type": "indirect", "valence_top_at": "near k = (0.03, 0.25, 0.33)", "conduction_bottom_at": "zone-boundary point k = (0, 0, 1.5)", "least_direct_gap_eV": 4.82, "least_direct_gap_at": "zone-boundary point k = (0, 0, 1.5)", "band_gap_with_spin_orbit_eV": 4.27, "least_direct_gap_with_spin_orbit_eV": 4.3}, "structure": {"cell": {"a": 5.366, "c": 27.639}, "sites": [["Fr", "3a", 0, 0, 0], ["Bi", "3b", 0, 0, 0.5], ["Se", "6c", 0, 0, 0.2379], ["O", "6c", 0, 0, 0.2965], ["O", "18f", 0.0058, 0.2934, 0.2173]], "relaxed_in": "r²SCAN", "starting_structure": "a guess, made by putting other elements into another crystal's structure, with its cell estimated from like compounds, by learned potentials and a fit to DFT's volumes"}, "ground_state": {"method": "r²SCAN", "program": "dft", "energy_above_hull_meV_per_atom": 0, "band_gap_eV": 3.83, "band_gap_with_spin_orbit_eV": 3.4, "magnetic_order": "none"}, "run_times": {"this_property": ["HSE06 single point with band energies, 2 runs (12 atoms, 25 k-points): 16 s (bands at 3 k-points) and 20 s (bands at 4 k-points) on 16 vCPUs (AMD EPYC).", "HSE06+SOC single point with band energies (12 atoms, 25 k-points, bands at 3 k-points): 5.2 min on 32 vCPUs (AMD EPYC).", "Together these used 2.9 vCPU-hours."]}}